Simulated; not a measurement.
{"property": "local vibrational modes of a defect", "host": "hafnon, HfSiO₄", "formula": "HfSiO4", "defect": "F on a site of O paired with a vacancy of O", "symbol": "F_O–v_O", "charge": "+3", "space_group_of_the_host": "I4_1/amd", "series": ["Local modes of F on a site of O paired with another defect, in hafnon, HfSiO₄", "Local modes of F_O–v_O in hafnon, HfSiO₄, by charge", "Local modes of F_O–v_O(+3) across hosts"], "method": "Every value is calculated by DFT, and not measured, in the plane-wave PAW program VASP 6.6.1, and is in the meta-GGA r²SCAN unless it's under another method's name. The cell has 96 sites, on the lattice of r²SCAN in our DFT code, with one mean-value k-point, a cutoff of 500 eV and the PAW files F_GW_new, Hf_sv_GW, O_GW_new and Si. Its charge has a uniform background, and its forces no correction for that. Each run began with a rough one in PBEsol, from neutral atoms, whose mismatch in charge can set off a BRMIX warning there. The form and spin that it starts from were the lowest at this charge in HSE06, in a search of many sites, shapes and spins in our DFT code, on an earlier build, in which this charge is stable for some Fermi levels. That leaves out states whose carrier spreads into the host's bands. Such a search misses a lower form in about 4% of cases. r²SCAN relaxed that start, and moved the light atom (F#1) by ±0.02 Å along three axes. The other force constants began as the perfect supercell's in r²SCAN, with guessed springs for new bonds. Those that a local mode needs were then calculated, by further moves along it, until at least 95% of it lay along calculated moves. That analysis is by our own code. To compare methods, the screened hybrid HSE06 and the GGAs PBEsol and RPBE were each set to relax the defect in that cell, and to move one light atom there along its stiffest axis. All keep that one lattice. Each method's own would change its values. There is no dispersion term, spin–orbit coupling, temperature or zero-point expansion of the lattice.", "lab_check": "For modes of heavier atoms, r²SCAN passed a check against 45 measured lines in semiconductors, with none in an oxide. It found no mode for one. Its harmonic values of the rest were 2.0% off on average and 9% at worst, and its changes between defects in one host were 8% off, with the right sign in 269 of the 270 that were over 3%. HSE06 was about 2% off, and PBEsol and RPBE 3 to 4% too low. Over both H and heavier atoms, 45 isotope shifts were 4.6% off. Most of the measured lines were read in abstracts, reviews and tables, and no mode in a gap of the host's bands was among them.", "known_error": "In 95 defects in oxides, nitrides and other crystals with wide gaps, a cell of about twice this size changed local modes by 0.5% on average and 2.6% at most, but for one that relaxed otherwise. A 2×2×2 k-mesh changed those of about 120 defects by 0.2% on average and 3% at most. Harder PAW files at 950 eV changed 115 defects' modes by 0.5% on average and 7% at most. Moving every atom changed three defects' by at most 0.2%. A mode near a band's edge can count as local in one cell and not in another, and one can be missed if it's weakly localised, above all in a gap, or if it lies mostly on a displaced neighbour. Under 1,000 cm⁻¹ HSE06's values, which come from its forces, are now and then rough. ", "definitions": "A local mode here lies outside the perfect crystal's phonon bands (over 1% above their top, or in a gap and 2.5% clear of them), and has at least 30% of its kinetic energy on the light atoms and their neighbours. The defect's other atoms may have modes of their own, which are given apart, and only where they were calculated and lie over 2% above the bands. The point group is that of the atoms within about 3 Å of the defect, to 0.05 Å. Modes that it makes degenerate are given as one, at their mean, since the cell's shape and its k-points can split them, and can lower the point group too. Wavenumbers are harmonic unless they're called anharmonic, and are for each element's commonest isotope. Whether a mode shows in infrared absorption or Raman scattering isn't calculated. A light atom's force constants and own wavenumbers are with every other atom held, along its three principal axes, and aren't lines of a spectrum. Its quartiles are those of the wavenumbers among which its kinetic energy along that axis is shared once all atoms move. Inside the host's bands these are rough, since they rest mostly on the perfect crystal's force constants, and are no sharp lines. A small v is a vacancy.", "structure_in_r²SCAN": {"shape": "One F lies on a 3-fold site of O, with 2 Hf at 2.08 to 2.20 Å and 2 O at 2.40 to 2.53 Å. One Si lies between the sites, with 4 O at 1.58 to 1.70 Å. A 4-fold site of Si is empty, 1.70 Å from the F and 1.75 Å from the Si. A 3-fold site of O is empty, 2.82 Å from the F and 2.94 Å from the Si. The two empty sites are 1.62 Å apart. Those two atoms are 3.03 Å apart.", "point_group": "C1", "atoms_Å": {"F#1": "0.000 0.000 0.000", "Hf#2": "-2.051 -0.004 -0.338", "Hf#3": "1.230 -0.020 -1.823", "O#4": "-0.834 -0.003 -2.254", "O#5": "2.522 -0.166 0.024", "Si#6": "2.497 -1.248 1.180"}, "largest_force_left_eV/Å": 0.006}, "electrons_in_r²SCAN": {"net_spin_μB": 0, "least_gap_within_one_spin_at_the_k_point_eV": 4.97, "energies_of_other_net_spins_above_it_unrelaxed_eV": {"2 μB": 5.04}}, "top_of_the_host's_phonon_bands_in_r²SCAN": "1117 cm⁻¹, from the force constants of a perfect cell of 180 sites. Those lack the long-range field of the longest longitudinal optical waves, which may lie higher, or in a gap. Without that field a gap among the optical bands can also close, and a mode in it then isn't listed.", "local_modes": "In r²SCAN none was found about F#1, whose motion is shared among the host's own modes, or only weakly localised.", "light_atoms_in_r²SCAN": [{"atom": "F#1", "neighbours_Å": {"Hf#2": 2.078, "Hf#3": 2.199, "O#4": 2.403, "O#5": 2.528}, "principal_axes": [{"axis": "-0.95 0.01 -0.31", "force_constant_eV/Å²": 13.9, "own_wavenumber_cm⁻¹": 447, "quartiles_cm⁻¹": [410, 430, 500]}, {"axis": "0.31 0.00 -0.95", "force_constant_eV/Å²": 8.52, "own_wavenumber_cm⁻¹": 349, "quartiles_cm⁻¹": [310, 340, 380]}, {"axis": "0.01 1.00 0.01", "force_constant_eV/Å²": 2.8, "own_wavenumber_cm⁻¹": 200, "quartiles_cm⁻¹": [150, 170, 210]}]}], "own_wavenumber_of_F#1_along_its_stiffest_axis": {"by_method_cm⁻¹": {"r²SCAN": 447, "HSE06": 442, "PBEsol": 438, "RPBE": 447}, "methods'_range_as_%_of_their_mean": 2.1}, "bonds_by_method_Å": {"F#1–Hf#2": {"r²SCAN": 2.078, "HSE06": 2.077, "PBEsol": 2.081, "RPBE": 2.087}}, "host_crystal": {"primitive_cell_Å": ["3.2906 3.2906 2.9854", "-3.2906 -3.2906 2.9854", "3.2906 -3.2906 -2.9854"], "supercell_matrices": {"96 sites": [[-2, 0, 0], [0, 0, -2], [-2, -2, -2]]}}, "run_times": ["r²SCAN relaxation, force constants and local modes, in VASP, in the small cell (95 atoms): 2,935 s on 16 vCPUs (AMD EPYC).", "HSE06 relaxation and displacements, in VASP, in the small cell (95 atoms): 3,953 s on 32 vCPUs (AMD EPYC).", "PBEsol relaxation and displacements, in VASP, in the small cell (95 atoms): 1,032 s on 16 vCPUs (AMD EPYC).", "RPBE relaxation and displacements, in VASP, in the small cell (95 atoms): 742 s on 16 vCPUs (AMD EPYC).", "r²SCAN single point at another spin, in VASP, in the small cell (95 atoms): 296 s on 16 vCPUs (Intel Xeon)."]}